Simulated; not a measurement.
{"series": "Local modes of H_i–N_i in 4H-SiC, by charge", "what_changes": "the charge", "about": "These values are gathered from the members' own records, and the series may have further members that aren't given here. A pair of members is compared in the methods that have both. The methods disagree on it if two put it in opposite orders, each by more than any stated margin, and it's otherwise too close to tell if one is within that margin. Signs are counted likewise. A percentage is null where the mean size is within the margin. Agreement between methods doesn't show that they're right.", "quantities": [{"quantity": "the harmonic wavenumber of the highest local vibrational mode of the defect's light atoms and their neighbours, in cm⁻¹", "methods_and_checks": ["Plane-wave PAW DFT in VASP, by finite displacements, in cells of 64 to 224 sites. Each method relaxes the defect itself, on one fixed lattice. A mode counts as local only outside the host's phonon bands, so a defect with none may still vibrate faster than one whose mode lies in a gap between them. Another method's value is for the mode that is highest in r²SCAN, though it may not be that method's own highest. It's r²SCAN's value times their ratio, which may be from a smaller cell or fewer k-points. A small v is a vacancy. For modes of H, r²SCAN passed a check against 43 measured lines, mostly stretches, in Si, Ge, III–V and II–VI compounds and oxides. Taking the anharmonic fundamental where one is given, it was 3.3% off on average and 12% at worst, and its changes between defects in one host were 15% off, with the right sign in all 61 that were over 3%. Ten of those stretches have only a harmonic value, which was 5% too high on average. With the same anharmonic shifts, HSE06 was about 4% off (mostly too high), PBEsol 6% (mostly too low) and RPBE 3%."], "members": [{"member": "0", "note": "In r²SCAN it lies 210% above the host's phonon bands. The light atom with the largest share is H (93%), which is nearest to C at 1.09 Å.", "r²SCAN": 2965.0, "HSE06": 2973.0, "PBEsol": 2812.0, "RPBE": 2863.0}, {"member": "+1", "note": "In r²SCAN it lies 213% above the host's phonon bands. The light atom with the largest share is H (93%), which is nearest to C at 1.09 Å.", "r²SCAN": 2993.0, "HSE06": 3006.0, "PBEsol": 2836.0, "RPBE": 2893.0}], "agreement": {"margin": 10.0, "all methods": {"on_each_member's_sign": {"agree": 2, "disagree": 0}, "on_each_pair's_order": {"agree": 1, "disagree": 0}}, "HSE06 against r²SCAN": {"on_each_member's_sign": {"agree": 2, "disagree": 0}, "on_each_pair's_order": {"agree": 1, "disagree": 0}, "mean_difference": 10.5, "mean_absolute_difference_as_percent_of_the_mean_size": 0.4, "mean_absolute_difference_in_changes_between_members_as_percent_of_their_mean_size": 17.9}, "PBEsol against r²SCAN": {"on_each_member's_sign": {"agree": 2, "disagree": 0}, "on_each_pair's_order": {"agree": 1, "disagree": 0}, "mean_difference": -155.0, "mean_absolute_difference_as_percent_of_the_mean_size": 5.2, "mean_absolute_difference_in_changes_between_members_as_percent_of_their_mean_size": 14.3}, "RPBE against r²SCAN": {"on_each_member's_sign": {"agree": 2, "disagree": 0}, "on_each_pair's_order": {"agree": 1, "disagree": 0}, "mean_difference": -101.0, "mean_absolute_difference_as_percent_of_the_mean_size": 3.4, "mean_absolute_difference_in_changes_between_members_as_percent_of_their_mean_size": 7.1}}}]}